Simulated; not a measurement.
{"material": "Pnna GeAsSe(001) on Fd-3m MgSc₂S₄(100)", "family": "junctions of semiconductors and insulators", "design": {"substrate": "MgSc2S4", "film": "GeAsSe", "fit": 1}, "method": "One abrupt interface between two stoichiometric slabs in vacuum, at 0 K, with the film strained to the substrate. Indices are on the axes of each space group's standard setting. Each crystal was relaxed beforehand in r²SCAN+rVV10 in VASP. The learned potential PET-MAD ranked its faces and endings, and with D3 chose the arrangement, and but for magnetic metals and some other magnets set the film's thinning and inner displacements and each slab's far face, which DFT holds as they are. r²SCAN+rVV10 in our DFT code (PAW, 480 eV, dipole correction) relaxed up to 6 Å on each side of the interface, and the same atoms of each slab alone, for up to three pairs of endings. The values are those of the pair with the highest work of separation less the cost of its two cuts, which is the potential's less what the bare slabs gain in DFT. A further search with PET-MAD and D3 then tried MgSc₂S₄(100) ending in a chessboard of its tetrahedral cations, which needs a doubled cell. Its best pair of endings was relaxed in the same way, with its next if that was within 0.5 J/m², unless the potential put them over 1.5 J/m² behind the first search's best. They're ranked against single points of the first search's leading pair on that build. In that ranking the cuts' costs are from the bare slabs' DFT energies, with the potential's allowance for one face of a slab having relaxed more than the other. Any lead of under 0.4 J/m² then counts as a tie. Band edges are those of the unstrained bulk crystals in HSE06, plus any spin–orbit shift, lined up by the atoms' potentials in each slab's middle, and followed to the interface along any field there. The spin–orbit shifts of GeAsSe are from r²SCAN in VASP.", "check_against_measurements": {"summary": "The valence offsets were compared with published measurements on 103 pairs, whatever face was measured, and the conduction offsets on 40, many of them derived from measured gaps. They were 0.91 and 0.93 eV off (root mean square). Half of the valence offsets were within 0.38 eV, but 19 missed by over 1 eV, and the worst by 3.9 eV. Sorted afterwards, those with a face that is said to be made neutral by a partly filled plane, or with a warning of a field, did no better than predicting no change, and those with a gap of over 6 eV were about 1.2 eV off. The work and the dipole are unchecked. About a fifth of the library was added after this comparison: most of its magnets, ordered alloys and semimetals, every crystal of over 24 atoms, and those with Pr, Nd or a noble gas.", "properties": {"valence offset": {"bar": "missed, with a mean error in a change of 0.92 eV, against a bar of 0.35 and 1.76 for predicting no change", "least_change_taken_as_resolved": "0.95 eV"}, "conduction offset": {"bar": "missed, with a mean error in a change of 0.70 eV, against a bar of 0.35 and 1.42 for predicting no change", "least_change_taken_as_resolved": "0.95 eV"}}}, "known_limit": "Our DFT code often warns that a k-mesh, which is shifted off Γ, lacks the crystal's symmetry. For 107 bulk crystals with that warning, the HSE06 gaps were within 0.1 eV of VASP's. Its effect on the slabs is untested.", "warnings": ["Nothing tests how far the two crystals would react in time, or whether this interface could be grown. Other faces, endings or oxygen contents can give very different values."], "caution": "Some of these results are doubtful; see the notes after them.", "substrate": {"formula": "MgSc2S4", "space_group": "Fd-3m", "lattice_lengths_A": [10.634, 10.634, 10.634], "face": "(100)", "cells_in_the_ending": 2, "outer_planes_before_relaxing": "Mg, Sc₄S₈ at 1.3 Å, Mg₂ at 2.7 Å", "on_the_relaxed_bare_face": "each element's outermost atom lies at a depth of 0.0 Å for S, 0.2 Å for Mg and 0.4 Å for Sc", "hse06_gap_eV": 2.61, "r2scan_rvv10_gap_without_spin_orbit_coupling_eV": 1.96, "spin_orbit_coupling_included": false, "bare_ionisation_energy_eV": null, "bare_electron_affinity_eV": null}, "film": {"formula": "GeAsSe", "space_group": "Pnna", "lattice_lengths_A": [5.091, 10.189, 11.843], "face": "(001)", "cells_in_the_ending": 1, "outer_planes_before_relaxing": "As₂Se₂, Ge₃ at 1.6 Å, Ge at 1.8 Å", "on_the_relaxed_bare_face": "each element's outermost atom lies at a depth of 0.0 Å for Se, 0.3 Å for As and 1.4 Å for Ge", "note": "The lattice lengths are the unstrained crystal's, and the bare levels the strained film's.", "hse06_gap_eV": 2.21, "r2scan_rvv10_gap_without_spin_orbit_coupling_eV": 1.83, "spin_orbit_coupling_included": true, "bare_ionisation_energy_eV": 6.12, "bare_electron_affinity_eV": 3.91}, "fit": "2 cells of GeAsSe(001) on 2 of MgSc₂S₄(100), with [010] along [001], in 113.1 Å² and 194 atoms; the film is strained by +4.4% and +4.4% in the plane and −4.9% along its normal", "values": {"valence_offset_eV": -0.25, "conduction_offset_eV": -0.65, "work_of_separation_J_per_m2": null, "shortest_distance_across_A": 2.72, "interface_dipole_eV": null, "alignment": "staggered (type II), with the lower conduction edge in GeAsSe and the higher valence edge in MgSc₂S₄"}, "standard_errors": {}, "definitions": {"valence_offset_eV": "The film's valence edge less the substrate's.", "conduction_offset_eV": "The film's conduction edge less the substrate's.", "work_of_separation_J_per_m2": "The energy to part the interface into two relaxed slabs, with the film still strained.", "shortest_distance_across_A": "The shortest distance between an atom of the substrate and one of the film.", "interface_dipole_eV": "How far joining raises the film's levels against the substrate's, from where a common vacuum level puts them."}, "search": ["MgSc₂S₄(100) is made neutral by a partly filled outer plane, and ends, before relaxing and in 2 cells of its face, in Mg, Sc₄S₈ at 1.3 Å, Mg₂ at 2.7 Å", "GeAsSe ends, before relaxing and in one cell of its face, in As₂Se₂, Ge₃ at 1.6 Å, Ge at 1.8 Å"], "other_endings": null, "bonding": "shortest distance across 2.72 Å (Se–Mg, the film's atom first); contacts within 1.17 times their covalent radii and 0.7 Å of both atoms' shortest: Se–Mg 1.8 per nm² at 2.72 Å, Se–Sc 1.8 per nm² at 2.90 Å, As–Sc 1.8 per nm² at 3.03 Å", "structure": {"cell_A": [[7.52, 7.52, 0.0], [-7.52, 7.52, 0.0], [0.0, 0.0, 51.84]], "symbols": "Mg S S S S Sc Sc Sc Sc S S S S Mg Mg S S S S Sc Sc Sc Sc S S S S Mg Mg S S S S Sc Sc Sc Sc S S S S Mg Mg S S S S Sc Sc Sc Sc S S S S Mg Mg S S S S Sc Sc Sc Sc S S S S Mg Mg S S S S Sc Sc Sc Sc S S S S Mg Mg S S S S Sc Sc Sc Sc S S S S Mg Se Se As As Ge Ge Ge Ge As As Se Se Se Se As As Ge Ge Ge Ge As As Se Se Se Se As As Ge Ge Ge Ge As As Se Se Se Se As As Ge Ge Ge Ge As As Se Se Se Se As As Ge Ge Ge Ge As As Se Se Se Se As As Ge Ge Ge Ge As As Se Se Se Se As As Ge Ge Ge Ge As As Se Se Se Se As As Ge Ge Ge Ge As As Se Se", "substrate_atoms": 98, "positions_from_the_learned_potential_A": [[-2.41, 3.77, 6.78], [-0.02, 9.16, 6.54], [-0.03, 13.4, 6.55], [-0.21, 1.84, 6.53], [-0.22, 5.67, 6.54], [5.6, 7.47, 6.92], [1.73, 7.43, 6.92], [-1.92, 7.57, 6.92], [-5.79, 7.61, 6.92], [-3.82, 5.79, 6.76], [3.71, 9.26, 6.76], [3.68, 5.83, 6.8], [-3.84, 9.22, 6.8], [-0.02, 11.27, 7.78], [0.31, 3.75, 7.92], [1.97, 7.49, 9.37], [-2.04, 7.5, 9.39], [-5.55, 7.55, 9.37], [5.48, 7.54, 9.39], [3.69, 9.41, 9.35], [3.79, 5.61, 9.32], [-3.73, 9.43, 9.32], [-3.83, 5.64, 9.35], [-1.94, 11.28, 9.41], [1.95, 11.28, 9.41], [-1.98, 3.76, 9.3], [2.04, 3.76, 9.48], [-0.03, 7.53, 10.73], [7.49, 7.51, 10.73], [-3.76, 5.53, 11.93], [-3.76, 9.51, 11.93], [3.76, 5.53, 11.93], [3.76, 9.51, 11.93], [1.88, 3.76, 12.01], [-1.88, 3.76, 12.01], [1.88, 11.28, 12.01], [-1.88, 11.28, 12.01], [0.0, 9.51, 12.08], [0.0, 5.53, 12.08], [0.0, 1.99, 12.08], [-0.0, 13.05, 12.08], [-3.76, 7.52, 13.33], [3.76, 7.52, 13.33], [-1.77, 3.76, 14.59], [1.77, 11.28, 14.59], [-1.77, 11.28, 14.59], [1.77, 3.76, 14.59], [0.0, 5.64, 14.66], [0.0, 1.88, 14.66], [-0.0, 13.16, 14.66], [-0.0, 9.4, 14.66], [-5.75, 7.52, 14.74], [-1.77, 7.52, 14.74], [1.77, 7.52, 14.74], [5.75, 7.52, 14.74], [-3.76, 3.76, 15.99], [3.76, 3.76, 15.99], [-0.0, 9.29, 17.24], [0.0, 13.27, 17.24], [0.0, 1.77, 17.24], [0.0, 5.75, 17.24], [5.64, 7.52, 17.32], [1.88, 7.52, 17.32], [-1.88, 7.52, 17.32], [-5.64, 7.52, 17.32], [-3.76, 5.75, 17.4], [3.76, 9.29, 17.4], [3.76, 5.75, 17.4], [-3.76, 9.29, 17.4], [0.0, 11.28, 18.62], [0.0, 3.76, 18.64], [1.97, 7.52, 19.89], [-1.97, 7.52, 19.9], [-5.54, 7.52, 19.9], [5.55, 7.52, 19.89], [3.76, 9.37, 20.03], [3.76, 5.68, 20.03], [-3.76, 9.38, 19.96], [-3.76, 5.66, 19.96], [-2.01, 11.28, 19.95], [2.02, 11.28, 19.95], [-2.01, 3.76, 19.97], [2.02, 3.76, 19.97], [0.03, 7.49, 21.42], [7.49, 7.54, 21.42], [-3.78, 5.47, 22.52], [-3.73, 9.57, 22.52], [3.78, 5.48, 22.55], [3.75, 9.56, 22.55], [1.81, 3.81, 22.47], [-1.8, 3.7, 22.47], [1.81, 11.22, 22.43], [-1.81, 11.34, 22.43], [-0.02, 9.53, 22.76], [-0.02, 5.48, 22.79], [0.03, 2.04, 22.78], [0.03, 13.02, 22.77], [-3.76, 7.52, 23.69], [-3.26, 9.34, 45.31], [-4.25, 5.71, 45.31], [3.12, 9.42, 45.01], [0.66, 9.39, 45.01], [-3.75, 7.52, 43.85], [-3.96, 3.97, 43.67], [0.22, 7.32, 43.67], [0.01, 11.28, 43.46], [-1.9, 4.4, 42.32], [-1.85, 6.88, 42.32], [-1.81, 10.73, 42.04], [1.83, 11.84, 42.03], [3.7, 9.92, 39.61], [0.07, 8.88, 39.61], [-3.73, 8.77, 39.38], [-3.77, 6.28, 39.38], [1.88, 9.4, 38.16], [-1.69, 9.21, 38.0], [-5.82, 5.83, 38.0], [-1.87, 5.64, 37.85], [-1.24, 11.26, 36.62], [1.24, 11.3, 36.62], [-2.39, 3.83, 36.39], [-1.35, 7.46, 36.39], [-3.24, 9.34, 33.98], [-4.28, 5.71, 33.97], [3.12, 9.42, 33.74], [0.64, 9.38, 33.74], [-3.76, 7.52, 32.51], [-3.94, 3.95, 32.36], [0.19, 7.33, 32.36], [0.0, 11.28, 32.21], [-1.9, 4.4, 30.98], [-1.86, 6.88, 30.98], [-1.81, 10.76, 30.75], [1.82, 11.8, 30.75], [3.68, 9.78, 28.34], [0.07, 8.81, 28.26], [-3.73, 8.77, 28.19], [-3.78, 6.27, 28.19], [1.91, 9.31, 26.8], [-1.73, 9.24, 26.74], [-5.79, 5.8, 26.75], [-1.91, 5.64, 26.64], [-1.25, 11.28, 25.38], [1.26, 11.28, 25.38], [-2.66, 3.85, 25.24], [-1.46, 7.45, 25.11], [0.5, 5.58, 45.31], [-0.49, 1.95, 45.31], [-0.64, 13.17, 45.01], [4.42, 5.63, 45.01], [0.01, 3.76, 43.85], [-0.2, 0.21, 43.67], [-3.54, 11.08, 43.67], [3.77, 7.52, 43.46], [-5.66, 8.16, 42.32], [1.91, 3.12, 42.32], [1.95, 6.97, 42.04], [5.59, 8.08, 42.03], [-0.06, 13.68, 39.61], [3.83, 5.12, 39.61], [0.03, 5.01, 39.38], [-0.01, 2.52, 39.38], [-1.88, 13.16, 38.16], [2.07, 5.45, 38.0], [-2.06, 2.07, 38.0], [-5.63, 9.4, 37.85], [2.52, 7.5, 36.62], [5.0, 7.54, 36.62], [-6.15, 7.59, 36.39], [2.41, 3.7, 36.39], [0.52, 5.58, 33.98], [-0.52, 1.95, 33.97], [-0.64, 13.18, 33.74], [4.4, 5.62, 33.74], [0.0, 3.76, 32.51], [-0.18, 0.19, 32.36], [-3.57, 11.09, 32.36], [3.76, 7.52, 32.21], [-5.66, 8.16, 30.98], [1.9, 3.12, 30.98], [1.95, 7.0, 30.75], [5.58, 8.04, 30.75], [-0.07, 13.75, 28.26], [3.84, 5.26, 28.34], [0.05, 5.0, 28.05], [-0.05, 2.51, 28.05], [5.61, 5.72, 26.81], [2.11, 5.53, 26.69], [5.41, 9.51, 26.69], [-5.6, 9.39, 26.64], [2.52, 7.49, 25.17], [5.0, 7.54, 25.18], [-6.06, 7.59, 25.1], [2.66, 3.67, 25.25]], "relaxed_positions_A": [[-2.41, 3.77, 6.78], [-0.02, 9.16, 6.54], [-0.03, 13.4, 6.55], [-0.21, 1.84, 6.53], [-0.22, 5.67, 6.54], [5.6, 7.47, 6.92], [1.73, 7.43, 6.92], [-1.92, 7.57, 6.92], [-5.79, 7.61, 6.92], [-3.82, 5.79, 6.76], [3.71, 9.26, 6.76], [3.68, 5.83, 6.8], [-3.84, 9.22, 6.8], [-0.02, 11.27, 7.78], [0.31, 3.75, 7.92], [1.97, 7.49, 9.37], [-2.04, 7.5, 9.39], [-5.55, 7.55, 9.37], [5.48, 7.54, 9.39], [3.69, 9.41, 9.35], [3.79, 5.61, 9.32], [-3.73, 9.43, 9.32], [-3.83, 5.64, 9.35], [-1.94, 11.28, 9.41], [1.95, 11.28, 9.41], [-1.98, 3.76, 9.3], [2.04, 3.76, 9.48], [-0.03, 7.53, 10.73], [7.49, 7.51, 10.73], [-3.76, 5.53, 11.93], [-3.76, 9.51, 11.93], [3.76, 5.53, 11.93], [3.76, 9.51, 11.93], [1.88, 3.76, 12.01], [-1.88, 3.76, 12.01], [1.88, 11.28, 12.01], [-1.88, 11.28, 12.01], [0.0, 9.51, 12.08], [0.0, 5.53, 12.08], [0.0, 1.99, 12.08], [0.0, 13.05, 12.08], [-3.76, 7.52, 13.33], [3.76, 7.52, 13.33], [-1.77, 3.76, 14.59], [1.77, 11.28, 14.59], [-1.77, 11.28, 14.59], [1.77, 3.76, 14.59], [0.0, 5.64, 14.66], [0.0, 1.88, 14.66], [0.0, 13.16, 14.66], [0.0, 9.4, 14.66], [-5.75, 7.52, 14.74], [-1.77, 7.52, 14.74], [1.77, 7.52, 14.74], [5.75, 7.52, 14.74], [-3.76, 3.76, 15.99], [3.76, 3.76, 15.99], [0.0, 9.29, 17.24], [0.0, 13.27, 17.24], [0.0, 1.77, 17.24], [0.0, 5.75, 17.24], [5.64, 7.52, 17.32], [1.88, 7.52, 17.32], [-1.88, 7.52, 17.32], [-5.64, 7.52, 17.32], [-3.76, 5.75, 17.4], [3.76, 9.29, 17.4], [3.76, 5.75, 17.4], [-3.76, 9.29, 17.4], [0.0, 11.28, 18.61], [0.0, 3.76, 18.62], [1.98, 7.52, 19.91], [-1.98, 7.52, 19.92], [-5.54, 7.52, 19.92], [5.54, 7.52, 19.91], [3.77, 9.36, 20.02], [3.76, 5.68, 20.02], [-3.76, 9.37, 19.95], [-3.76, 5.67, 19.95], [-2.01, 11.28, 19.96], [2.01, 11.28, 19.96], [-2.01, 3.76, 19.98], [2.01, 3.76, 19.98], [0.03, 7.48, 21.41], [7.49, 7.55, 21.41], [-3.79, 5.46, 22.54], [-3.73, 9.58, 22.54], [3.78, 5.48, 22.58], [3.74, 9.56, 22.58], [1.8, 3.82, 22.47], [-1.79, 3.7, 22.47], [1.81, 11.21, 22.43], [-1.81, 11.34, 22.43], [-0.03, 9.53, 22.77], [-0.03, 5.49, 22.82], [0.03, 2.03, 22.82], [0.03, 13.03, 22.77], [-3.76, 7.52, 23.67], [-3.26, 9.34, 45.31], [-4.25, 5.71, 45.31], [3.12, 9.41, 45.01], [0.66, 9.39, 45.01], [-3.75, 7.52, 43.86], [-3.97, 3.97, 43.68], [0.22, 7.32, 43.68], [0.01, 11.28, 43.47], [-1.9, 4.4, 42.33], [-1.85, 6.88, 42.32], [-1.81, 10.73, 42.04], [1.83, 11.84, 42.04], [3.7, 9.92, 39.62], [0.07, 8.88, 39.62], [-3.73, 8.76, 39.39], [-3.78, 6.28, 39.39], [1.88, 9.4, 38.16], [-1.69, 9.21, 38.01], [-5.82, 5.83, 38.01], [-1.88, 5.64, 37.85], [-1.25, 11.26, 36.62], [1.24, 11.3, 36.63], [-2.4, 3.83, 36.4], [-1.36, 7.46, 36.39], [-3.24, 9.34, 33.98], [-4.28, 5.71, 33.98], [3.12, 9.42, 33.74], [0.63, 9.38, 33.75], [-3.76, 7.52, 32.52], [-3.95, 3.95, 32.37], [0.19, 7.33, 32.37], [-0.0, 11.28, 32.21], [-1.9, 4.4, 30.98], [-1.86, 6.88, 30.99], [-1.82, 10.76, 30.76], [1.82, 11.8, 30.76], [3.68, 9.78, 28.34], [0.07, 8.75, 28.28], [-3.74, 8.76, 28.17], [-3.78, 6.28, 28.17], [1.91, 9.3, 26.82], [-1.72, 9.22, 26.76], [-5.8, 5.81, 26.76], [-1.91, 5.65, 26.6], [-1.24, 11.28, 25.4], [1.24, 11.27, 25.4], [-2.68, 3.84, 25.23], [-1.44, 7.47, 25.09], [0.5, 5.58, 45.31], [-0.49, 1.95, 45.31], [-0.64, 13.17, 45.01], [4.42, 5.63, 45.01], [0.01, 3.76, 43.86], [-0.21, 0.21, 43.68], [-3.54, 11.08, 43.68], [3.77, 7.52, 43.47], [-5.66, 8.16, 42.33], [1.91, 3.12, 42.32], [1.95, 6.97, 42.04], [5.59, 8.08, 42.04], [-0.06, 13.68, 39.62], [3.83, 5.12, 39.62], [0.03, 5.0, 39.39], [-0.02, 2.52, 39.39], [-1.88, 13.16, 38.16], [2.07, 5.45, 38.01], [-2.07, 2.07, 38.01], [-5.63, 9.4, 37.85], [2.51, 7.5, 36.62], [5.0, 7.54, 36.63], [-6.16, 7.59, 36.4], [2.4, 3.7, 36.39], [0.52, 5.58, 33.98], [-0.52, 1.95, 33.98], [-0.64, 13.18, 33.74], [4.39, 5.62, 33.75], [0.0, 3.76, 32.52], [-0.19, 0.19, 32.37], [-3.57, 11.09, 32.37], [3.76, 7.52, 32.21], [-5.66, 8.16, 30.98], [1.9, 3.12, 30.99], [1.94, 7.0, 30.76], [5.57, 8.04, 30.76], [-0.07, 13.81, 28.27], [3.83, 5.26, 28.34], [0.05, 5.0, 28.02], [-0.05, 2.52, 28.02], [5.61, 5.73, 26.82], [2.12, 5.53, 26.68], [5.4, 9.51, 26.68], [-5.61, 9.39, 26.6], [2.52, 7.5, 25.15], [5.0, 7.54, 25.15], [-6.08, 7.57, 25.09], [2.68, 3.68, 25.23]], "largest_force_eV_per_A": 0.071}, "notes_on_the_results": {"warnings": ["MgSc₂S₄'s bare levels, and so the dipole, are those of its partly filled plane, and may be far from a real surface's. So may the line-up, where the crystals hardly bond.", "Alone, the slab of MgSc₂S₄ has rearranged, moving an atom of Mg by 1.9 Å. Its bare levels are that slab's, and the work is measured against it.", "The comparison with measurements was made on an earlier build than this pair's runs, and wasn't repeated on theirs.", "The comparison with measurements had no search of the whole zone, and took every spin–orbit shift from r²SCAN, so it doesn't test how the edges of GeAsSe are found here."], "why_null": "Values of bare_ionisation_energy_eV, bare_electron_affinity_eV, work_of_separation_J_per_m2, interface_dipole_eV and other_endings that aren't known to be sound are left out."}, "run_times": ["structure search with the learned potential PET-MAD and D3 (194 atoms): 439 s on 16 vCPUs (AMD EPYC).", "r²SCAN+rVV10 potentials and edges of a bulk crystal in our DFT code, 2 runs (14 to 24 atoms): 10 to 32 s each on 16 vCPUs (AMD EPYC, Intel Xeon).", "HSE06 band edges of a bulk crystal in our DFT code (14 atoms): 12 s on 16 vCPUs (AMD EPYC).", "HSE06 band edges of a bulk crystal in our DFT code (24 atoms): 33 s on 60 vCPUs (Intel Xeon).", "r²SCAN+rVV10 relaxation of a slab in our DFT code, 3 runs (96 to 194 atoms): 63 to 574 s each on 16 vCPUs (AMD EPYC, Intel Xeon).", "r²SCAN+rVV10 single point of a slab in our DFT code, 3 runs (96 to 194 atoms): 40 to 181 s each on 16 vCPUs (AMD EPYC, Intel Xeon).", "structure search with the learned potential PET-MAD and D3 (194 atoms): 719 s on 16 vCPUs (AMD EPYC).", "r²SCAN+rVV10 single point of a slab in our DFT code, 2 runs (194 atoms): 151 to 154 s each on 16 vCPUs (AMD EPYC, Intel Xeon).", "r²SCAN+rVV10 single point of a slab in our DFT code, 4 runs (96 to 98 atoms): 50 to 120 s each on 8 vCPUs (Intel Xeon).", "potentials and band edges of a bulk crystal in our DFT code, in r²SCAN+rVV10, 2 runs (14 to 24 atoms): 6 to 12 s each on 16 vCPUs (AMD EPYC, Intel Xeon).", "r²SCAN+rVV10 relaxation of a slab in our DFT code (194 atoms): 264 s on 32 vCPUs (Intel Xeon).", "r²SCAN+rVV10 relaxation of a slab in our DFT code, 2 runs (96 to 98 atoms): 57 to 140 s each on 16 vCPUs (Intel Xeon).", "energies of bare slabs, with their faces cut and relaxed, in the learned potential PET-MAD with D3 (98 atoms): 47 s on 4 vCPUs (Intel Xeon).", "HSE06 band edges of MgSc₂S₄, at listed points and over the zone, in our DFT code (14 atoms): 20 s on 16 vCPUs (Intel Xeon).", "HSE06 band edges of GeAsSe, at listed points and over the zone, in our DFT code (24 atoms): 42 s on 16 vCPUs (Intel Xeon)."]}